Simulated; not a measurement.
{"series": "Adsorption of H2O on amorphous HfO₂", "what_changes": "how the surface is ended", "about": "These values are gathered from the members' own records, and the series may have further members that aren't given here. A pair of members is compared in the methods that have both. The methods disagree on it if two put it in opposite orders, each by more than any stated margin, and it's otherwise too close to tell if one is within that margin. Signs are counted likewise. A percentage is null where the mean size is within the margin. Agreement between methods doesn't show that they're right.", "quantities": [{"quantity": "adsorption energy, in eV", "methods_and_checks": ["Plane-wave PAW DFT, with one adsorbate in a periodic slab's cell. A learned potential proposed the poses, r²SCAN+rVV10 relaxed the best, and the other functionals took its lowest structure, which they relaxed again on metals and left as it was elsewhere, so another form may be lower in them. Each value is for the lowest structure found in which the adsorbate stays whole, counted from the clean slab and the free adsorbate, and is negative for binding. A member that reacted in every start, or in effect in its lowest structure, is missing. Reactions weren't searched for and no barrier was calculated, so a member with no remark on a lower product may be only metastable too. Members can also differ in their cell, as each one's coverage shows, and unlike surfaces in their slab's thickness and in how fully they're ended."], "members": [{"member": "bare amorphous HfO₂", "note": "0.8 per nm²; O bonded to the surface's Hf at 2.19 Å, hydrogen-bonded; the search also met a lower product of a reaction, at -1.89 eV in r²SCAN+rVV10; its class is unchecked against measurements", "r²SCAN+rVV10": -1.79, "rev-vdW-DF2": -1.58, "RPBE-D3": -1.4, "HSE06-D3": -1.7, "ωB97M-V": -1.73}, {"member": "amorphous HfO₂ with 6.7 F per nm²", "note": "0.8 per nm²; O bonded to the surface's Hf at 2.25 Å, hydrogen-bonded, with 1 Hf–F bond of the slab opened, reaching below the outermost atoms; counted from a metastable form of the clean slab; its class is unchecked against measurements", "r²SCAN+rVV10": -1.36, "rev-vdW-DF2": -1.19, "RPBE-D3": -1.08, "HSE06-D3": -1.32, "ωB97M-V": -1.29}, {"member": "amorphous HfO₂ with 6.7 OH per nm²", "note": "0.8 per nm²; O bonded to the surface's Hf at 2.33 Å, hydrogen-bonded, reaching below the outermost atoms; its class is unchecked against measurements", "r²SCAN+rVV10": -0.96, "rev-vdW-DF2": -0.8, "RPBE-D3": -0.66, "HSE06-D3": -0.85, "ωB97M-V": -0.9}], "agreement": {"margin": 0.05, "all methods": {"on_each_member's_sign": {"agree": 3, "disagree": 0}, "on_each_pair's_order": {"agree": 3, "disagree": 0}}, "rev-vdW-DF2 against r²SCAN+rVV10": {"on_each_member's_sign": {"agree": 3, "disagree": 0}, "on_each_pair's_order": {"agree": 3, "disagree": 0}, "mean_difference": 0.18, "mean_absolute_difference_as_percent_of_the_mean_size": 13.1, "mean_absolute_difference_in_changes_between_members_as_percent_of_their_mean_size": 6.0}, "RPBE-D3 against r²SCAN+rVV10": {"on_each_member's_sign": {"agree": 3, "disagree": 0}, "on_each_pair's_order": {"agree": 3, "disagree": 0}, "mean_difference": 0.323, "mean_absolute_difference_as_percent_of_the_mean_size": 23.6, "mean_absolute_difference_in_changes_between_members_as_percent_of_their_mean_size": 13.3}, "HSE06-D3 against r²SCAN+rVV10": {"on_each_member's_sign": {"agree": 3, "disagree": 0}, "on_each_pair's_order": {"agree": 3, "disagree": 0}, "mean_difference": 0.08, "mean_absolute_difference_as_percent_of_the_mean_size": 5.8, "mean_absolute_difference_in_changes_between_members_as_percent_of_their_mean_size": 8.4}, "ωB97M-V against r²SCAN+rVV10": {"on_each_member's_sign": {"agree": 3, "disagree": 0}, "on_each_pair's_order": {"agree": 3, "disagree": 0}, "mean_difference": 0.0633, "mean_absolute_difference_as_percent_of_the_mean_size": 4.6, "mean_absolute_difference_in_changes_between_members_as_percent_of_their_mean_size": 1.2}}}]}